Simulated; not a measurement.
{"property": "cleavage", "host": "HfO2", "host_structure": "polar orthorhombic", "plane": "(0 1 0)", "series": ["The cleavage of polar orthorhombic HfO2", "The cleavage of polar orthorhombic crystals on (0 1 0)"], "definition": "The work of separation is the energy to part the crystal at a cut, per unit area, and so is the sum of the two new faces' energies. The rigid one moves the two sides apart with no atom relaxed, and the traction is its slope with the opening. The cut is the one with the lowest relaxed work that was found in the plane's own cell, and the lowest work also counts any wider cell that was searched. Griffith's toughness is the stress intensity at which a sharp mode-I crack on this plane releases the lowest work, by anisotropic elasticity in plane strain. It is given as a range over the directions of the crack's front. It leaves out lattice trapping and plastic flow, so a ductile metal's real toughness is far higher. The z axis is the plane's normal, so a slab's upper face is (0 1 0).", "method": "r²SCAN in VASP 6.6.1 (a patched build), on 48 atoms that are 20.1 Å thick, in a cell of 5.05 × 5.24 Å, with about 12.5 Å of vacuum once they're apart. The learned potential PET-MAD ranked 21 cuts of the plane's own cell, and searched the lowest for other forms, in 134 relaxations from shakes and bursts of heat. It searched 3 doubled cells likewise, for reconstructions and stepped cuts, in 3160 more. r²SCAN then relaxed the starts that are listed, and every value and structure here is DFT's. No atom was added or removed, and a reconstruction of a longer period would be missed. Forms in which N or O pairs as in a molecule were left out, where there was any other. Proposed forms in which a layer peels off were left out, since in a metastable crystal they begin another phase. So were clean faces on which the search's heat or hard shakes had put an atom on another element's site, or sunk one metal below another, which takes diffusion. The slab's middle, with 12 of its atoms, was held as in the crystal. The rest was relaxed on 8 k-points, and the energy is on 25 k-points, with Gaussian smearing of 0.07 eV and, where its faces differ, a dipole correction. A relaxation had that only if the slab has a gap and its two vacuum levels differ by over 1 eV. The closed cell has the same points in the plane, and its cut was opened by lengthening its third vector. All values are from plane waves to 600 eV and the PAW datasets Hf_sv_GW and O_GW_new. Stresses were corrected for the basis's Pulay stress. Moments, parallel on each face, were tried on the atoms that lose bonds, in the rigid cut and in any low slab with a gap under 0.6 eV. A magnetic state is given if it's over 4 meV lower, so where moments are just setting in, a traction can be too high by a few per cent of the peak. PBEsol and r²SCAN+rVV10 repeated the key energies, and the traction at r²SCAN's peak, as single points on its structures, strained to their own lattices, but for r²SCAN+rVV10, which is on r²SCAN's. HSE06 repeated the relaxed work on the unstrained structures and 8 k-points, with r²SCAN's change to the finer mesh added. The other functionals had the starting moments of r²SCAN's magnetic states, and tried no others. Bader's charges are from critic2. Neighbours are listed out to 2.48 Å, or to 1.22 times the nearest one's distance if that is more, and gaps are those on the k-mesh. There is no spin–orbit coupling, zero-point motion or temperature.", "known_errors": "On the cases calculated so far, the main method missed its check against published measurements, most of them taken from abstracts or at second hand: Griffith's toughness was off by 31% (0.18 MPa√m) at the median of 37 measured planes of brittle crystals, and too low in 25, and the order was right in 92% of the pairs whose measurements differ by over 30%. The plane of lowest toughness was one that is seen to cleave most readily in 36 of 47 crystals. In a sample of planes, a finer k-mesh or a thicker slab moved the work by under 1%, but by 3% where a face reconstructs deeply. Single points in a second code, our DFT code, on the same structures gave most works within 2%, and all within about 4%. With dispersion a slab still attracts its images: twice the vacuum raised such functionals' works by up to 0.013 J/m², which is 3% of a layered crystal's. A harder search of the wider cells was then added wherever a wider form competes, except in metallic elements, but such a plane may have a still lower one. The traction is that of the cut of the lowest rigid work, and on the learned potential another cut's peak is over 10% lower in 4% of planes.", "doubts": ["Some of these results are doubtful; see the notes after them."], "rigid_work_of_separation_J_per_m2": {"r2SCAN": 5.86, "PBEsol": 5.48, "r2SCAN+rVV10": 6.35}, "relaxed_work_of_separation_J_per_m2": {"r2SCAN": 4.14, "PBEsol": 3.84, "r2SCAN+rVV10": 4.64, "HSE06": 3.83}, "relaxed_work_of_separation_in_a_wider_cell_J_per_m2": {"r2SCAN": 3.79, "PBEsol": 3.55, "r2SCAN+rVV10": 4.35}, "agreement_on_the_lowest_work": "The methods span 0.8 J/m², or 21% of their mean size.", "peak_traction_GPa": {"r2SCAN": 46.7, "PBEsol": 44.8, "r2SCAN+rVV10": 48.3}, "agreement_on_the_traction": "The methods span 3.5 GPa, or 8% of their mean size.", "opening_at_the_peak_r2SCAN_ang": 0.45, "Griffith_toughness_r2SCAN_MPa_sqrt_m": [1.13, 1.19], "stiffness_along_the_normal_r2SCAN_GPa": 430, "cut": {"bonds_broken_in_the_cell": "4 Hf–O of 2.03 Å", "outermost_atoms": "2 O on both faces", "gap_between_its_atomic_planes_ang": 0.71, "bonds_broken_per_nm2": 15.1, "rigid_work_per_broken_bond_r2SCAN_eV": 2.42}, "perfect_crystal_r2SCAN": {"space_group": "Pca2_1 (29)", "conventional_cell_to_which_the_indices_refer": {"a_ang": 5.237, "b_ang": 5.026, "c_ang": 5.052}, "gap_eV": 4.94, "atoms": [{"element": "O", "neighbours_ang": "1 Hf at 2.033, 2 Hf at 2.134", "bader_charge_e": -1.33}, {"element": "Hf", "neighbours_ang": "1 O at 2.033, 1 O at 2.117, 3 O at 2.136, 2 O at 2.231", "bader_charge_e": 2.67}, {"element": "O", "neighbours_ang": "1 Hf at 2.117, 1 Hf at 2.138, 2 Hf at 2.231, 1 O at 2.520, 2 O at 2.532", "bader_charge_e": -1.34}]}, "rigid_opening_r2SCAN": {"columns": ["opening_ang", "energy_J_per_m2", "traction_GPa", "gap_eV"], "rows": ["0 | 0.0 | 0.01 | 4.92", "0.15 | 0.246 | 29.4 | 4.58", "0.3 | 0.803 | 42.8 | 4.26", "0.45 | 1.482 | 46.7 | 4.03", "0.6 | 2.174 | 45.1 | 3.87", "0.8 | 3.018 | 39.0 | 3.75", "1.05 | 3.873 | 29.5 | 3.67", "1.4 | 4.694 | 18.1 | 3.64", "1.9 | 5.323 | 8.38 | 3.38", "2.6 | 5.677 | 2.88 | 3.17", "3.6 | 5.824 | 0.64 | 3.14", "apart | 5.861 | – | 3.2"]}, "starts_on_the_coarser_mesh_r2SCAN": [{"start": "the rigid cut", "cut": {"bonds_broken_in_the_cell": "4 Hf–O of 2.13 Å, 4 Hf–O of 2.14 Å, 4 O–O of 2.52 Å", "outermost_atoms": "2 O on both faces", "shape": "the sides interlock by 0.71 Å"}, "work_J_per_m2": 4.14, "ended": "with atoms on other sites"}, {"start": "the rigid cut", "cut": {"bonds_broken_in_the_cell": "2 Hf–O of 2.12 Å, 2 Hf–O of 2.14 Å, 2 Hf–O of 2.23 Å, 2 Hf–O of 2.24 Å, 2 O–O of 2.52 Å, 4 O–O of 2.53 Å", "outermost_atoms": "1 O on both faces", "shape": "the sides interlock by 0.40 Å"}, "work_J_per_m2": 5.34}, {"start": "another start's end, with its atoms renumbered", "work_J_per_m2": 4.14, "ended": "as the one given"}, {"start": "the rigid cut", "cut": {"bonds_broken_in_the_cell": "2 Hf–O of 2.03 Å, 2 Hf–O of 2.13 Å, 2 Hf–O of 2.14 Å, 2 O–O of 2.52 Å", "outermost_atoms": "1 O on both faces", "shape": "the sides interlock by 0.71 Å"}, "work_J_per_m2": 4.41}, {"start": "the rigid cut", "work_J_per_m2": 4.3}, {"start": "the potential's lowest", "cut": {"bonds_broken_in_the_cell": "2 Hf–O of 2.12 Å, 2 Hf–O of 2.14 Å, 2 Hf–O of 2.23 Å, 2 Hf–O of 2.24 Å, 2 O–O of 2.52 Å, 4 O–O of 2.53 Å", "outermost_atoms": "1 O on both faces", "shape": "the sides interlock by 0.40 Å"}, "work_J_per_m2": 4.28}, {"start": "a shake of the best", "work_J_per_m2": 4.14}, {"start": "the potential's lowest", "cells": 2, "cut": "another, which is stepped", "work_J_per_m2": 3.79, "ended": "as the one given"}, {"start": "the potential's lowest", "cells": 2, "work_J_per_m2": 3.87}, {"start": "a shake of the best", "cells": 2, "cut": "another, which is stepped", "work_J_per_m2": 3.79}], "relaxed_slab_r2SCAN": {"slab_gap_eV": 4.33, "ionisation_energy_of_the_highest_filled_level_which_may_be_a_surface_state_eV": 7.41, "outermost_atoms_of_either_face": [{"element": "O", "depth_ang": 0.0, "moved_outwards_ang": -0.07, "moved_sideways_ang": 1.47, "neighbours_ang": "2 Hf at 1.976", "bader_charge_e": -1.23}, {"element": "Hf", "depth_ang": 0.99, "moved_outwards_ang": -0.08, "moved_sideways_ang": 0.21, "neighbours_ang": "2 O at 1.976, 1 O at 2.073, 1 O at 2.182, 1 O at 2.196, 1 O at 2.299", "bader_charge_e": 2.57}, {"element": "O", "depth_ang": 1.81, "moved_outwards_ang": 0.07, "moved_sideways_ang": 0.07, "neighbours_ang": "1 Hf at 2.166, 1 Hf at 2.182, 1 Hf at 2.229, 1 Hf at 2.299, 2 O at 2.536, 1 O at 2.570, 1 O at 2.593", "bader_charge_e": -1.37}, {"element": "O", "depth_ang": 2.41, "moved_outwards_ang": -0.13, "moved_sideways_ang": 0.1, "neighbours_ang": "1 Hf at 2.073, 1 Hf at 2.134, 1 Hf at 2.181, 1 Hf at 2.196, 1 O at 2.516, 2 O at 2.526", "bader_charge_e": -1.31}], "structure": {"cell_ang": [[5.052, 0.0, 0.0], [0.0, 5.237, 0.0], [0.0, 0.0, 31.9]], "atoms_ang": ["O -2.022 -1.810 6.322", "O -4.548 -0.808 6.322", "Hf -1.145 -0.345 7.313", "Hf -3.671 -2.274 7.313", "O -2.449 -4.039 8.135", "O 0.077 -3.817 8.135", "O 0.007 -1.319 8.735", "O -2.519 -1.300 8.735", "Hf -3.753 -5.008 9.568", "Hf -1.227 -2.847 9.568", "O -3.091 -3.296 10.535", "O -0.565 -4.559 10.535", "O -0.601 -1.956 11.307", "O -3.127 -0.663 11.307", "Hf -1.267 -0.184 12.262", "Hf -3.793 -2.434 12.262", "O -2.520 -4.008 13.230", "O 0.006 -3.848 13.230", "O 0.007 -1.223 13.630", "O -2.519 -1.395 13.630", "Hf -3.782 -5.065 14.601", "Hf -1.256 -2.791 14.601", "O -3.080 -3.313 15.589", "O -0.554 -4.542 15.589", "O -0.554 -1.924 16.301", "O -3.080 -0.695 16.301", "Hf -1.256 -0.172 17.289", "Hf -3.782 -2.446 17.289", "O -2.519 -4.014 18.260", "O 0.007 -3.842 18.260", "O 0.006 -1.229 18.660", "O -2.520 -1.390 18.660", "Hf -3.793 -5.053 19.628", "Hf -1.267 -2.803 19.628", "O -3.127 -3.282 20.583", "O -0.601 -4.574 20.583", "O -0.565 -1.941 21.355", "O -3.091 -0.678 21.355", "Hf -1.227 -0.229 22.322", "Hf -3.753 -2.390 22.322", "O -2.519 -3.919 23.155", "O 0.007 -3.937 23.155", "O 0.077 -1.198 23.754", "O -2.449 -1.420 23.754", "Hf -3.671 -4.892 24.577", "Hf -1.145 -2.964 24.577", "O -4.548 -3.427 25.568", "O -2.022 -4.429 25.568"]}}, "slab_in_the_wider_cell_r2SCAN": {"cell": "5.24 × 10.10 Å", "sort": "a stepped cut, which shares the atoms otherwise between the sides", "slab_gap_eV": 4.44, "ionisation_energy_of_the_highest_filled_level_which_may_be_a_surface_state_eV": 8.09, "outermost_atoms_of_either_face": [{"element": "O", "depth_ang": 0.0, "neighbours_ang": "1 Hf at 1.932, 1 Hf at 1.960", "bader_charge_e": -1.2}, {"element": "O", "depth_ang": 0.07, "neighbours_ang": "1 Hf at 1.948, 1 Hf at 2.001", "bader_charge_e": -1.24}, {"element": "O", "depth_ang": 0.21, "neighbours_ang": "2 Hf at 1.950", "bader_charge_e": -1.21}, {"element": "O", "depth_ang": 0.39, "neighbours_ang": "1 Hf at 1.956, 1 Hf at 2.010", "bader_charge_e": -1.24}, {"element": "Hf", "depth_ang": 1.0, "neighbours_ang": "1 O at 1.932, 1 O at 2.001, 2 O at 2.094, 1 O at 2.117", "bader_charge_e": 2.58}], "structure": {"cell_ang": [[0.0, 5.237, 0.0], [-10.104, 0.0, 0.0], [0.0, 0.0, 33.3]], "atoms_ang": ["Hf -4.062 -5.133 10.499", "Hf -1.302 -2.933 10.197", "Hf 1.305 -5.009 10.285", "Hf 3.869 -2.676 10.232", "O -2.096 -4.522 6.619", "O -0.490 -4.524 11.269", "O 1.986 -3.253 11.211", "O 4.375 -4.372 11.400", "O 0.141 -1.477 6.833", "O -2.978 -0.709 11.973", "O 5.150 -4.485 6.687", "O 2.947 -1.568 7.013", "Hf -1.115 -0.417 7.884", "Hf -3.442 -3.565 7.621", "Hf 3.911 -0.121 7.910", "Hf 1.403 -2.313 8.062", "O -2.525 -4.617 9.187", "O 0.032 -3.961 8.778", "O 2.609 -3.963 8.779", "O 5.187 -3.763 9.127", "O 0.050 -1.367 9.479", "O -2.304 -2.031 8.466", "O 5.092 -1.178 9.206", "O 2.544 -1.232 9.475", "Hf -3.782 -5.065 15.313", "Hf -1.256 -2.791 15.313", "Hf 1.270 -5.065 15.313", "Hf 3.796 -2.791 15.313", "O -3.091 -3.283 11.257", "O -0.554 -4.542 16.301", "O 1.972 -3.313 16.301", "O 4.498 -4.542 16.301", "O -0.608 -1.972 11.978", "O -3.080 -0.695 17.013", "O 4.662 -1.705 11.852", "O 1.929 -0.652 12.045", "Hf -1.214 -0.188 12.951", "Hf -3.736 -2.441 12.980", "Hf 3.745 -0.158 13.044", "Hf 1.220 -2.444 12.917", "O -2.514 -4.026 13.937", "O 0.011 -3.843 13.955", "O 2.524 -3.986 13.953", "O 5.061 -3.818 13.944", "O 0.007 -1.223 14.342", "O -2.519 -1.395 14.342", "O 5.059 -1.223 14.342", "O 2.533 -1.395 14.342", "Hf -3.736 -5.060 20.334", "Hf -1.214 -2.806 20.363", "Hf 1.220 -5.063 20.397", "Hf 3.745 -2.777 20.270", "O -3.080 -3.313 16.301", "O -0.608 -4.590 21.336", "O 1.929 -3.271 21.269", "O 4.662 -4.324 21.462", "O -0.554 -1.924 17.013", "O -3.091 -0.665 22.057", "O 4.498 -1.924 17.013", "O 1.972 -0.695 17.013", "Hf -1.256 -0.172 18.001", "Hf -3.782 -2.446 18.001", "Hf 3.796 -0.172 18.001", "Hf 1.270 -2.446 18.001", "O -2.519 -4.014 18.972", "O 0.007 -3.842 18.972", "O 2.533 -4.014 18.972", "O 5.059 -3.842 18.972", "O 0.011 -1.224 19.359", "O -2.514 -1.407 19.377", "O 5.061 -1.199 19.370", "O 2.524 -1.368 19.362", "Hf -3.442 -6.184 25.694", "Hf -1.115 -3.036 25.431", "Hf 1.403 -4.932 25.252", "Hf 3.911 -2.740 25.404", "O -2.978 -3.328 21.341", "O 0.141 -4.095 26.481", "O 2.947 -4.187 26.301", "O 5.150 -7.103 26.627", "O -0.490 -1.906 22.046", "O -2.096 -1.904 26.695", "O 4.375 -1.753 21.915", "O 1.986 -0.635 22.103", "Hf -1.302 -0.315 23.117", "Hf -4.062 -2.514 22.816", "Hf 3.869 -0.058 23.082", "Hf 1.305 -2.390 23.029", "O -2.304 -4.650 24.848", "O 0.050 -3.986 23.836", "O 2.544 -3.851 23.839", "O 5.092 -3.796 24.108", "O 0.032 -1.343 24.537", "O -2.525 -1.998 24.127", "O 5.187 -1.144 24.188", "O 2.609 -1.344 24.536"]}}, "notes_on_the_results": {"doubts": ["HSE06 wasn't run in the wider cell."]}, "run_times": ["r²SCAN relaxation of the crystal, in VASP (12 atoms): 369 s on 32 vCPUs (Intel Xeon).", "a search of cuts and their faces on the learned potential PET-MAD (48 atoms): 453 s on 16 vCPUs (AMD EPYC).", "r²SCAN relaxation of a slab, in VASP, 12 runs (48 to 96 atoms): 492 to 9,387 s each on 32 vCPUs (AMD EPYC, Intel Xeon).", "r²SCAN relaxation of a slab, from a shake, in VASP, 2 runs (48 to 96 atoms): 2,521 to 8,364 s each on 32 vCPUs (AMD EPYC).", "r²SCAN single point of a slab, in VASP, 9 runs (48 to 96 atoms): 385 to 7,273 s each on 32 vCPUs (AMD EPYC, Intel Xeon).", "r²SCAN single point of the closed cell, in VASP, 2 runs (48 atoms): 156 to 302 s each on 32 vCPUs (Intel Xeon).", "r²SCAN single point of a partly opened cut, in VASP, 10 runs (48 atoms): 273 to 529 s each on 32 vCPUs (AMD EPYC, Intel Xeon).", "PBEsol relaxation of the crystal, in VASP (12 atoms): 151 s on 32 vCPUs (AMD EPYC).", "PBEsol single point of the closed cell, in VASP (48 atoms): 181 s on 32 vCPUs (AMD EPYC).", "PBEsol single point of a slab, in VASP, 4 runs (48 to 96 atoms): 712 to 3,519 s each on 32 vCPUs (AMD EPYC, Intel Xeon).", "PBEsol single point of a partly opened cut, in VASP (48 atoms): 255 s on 32 vCPUs (Intel Xeon).", "r²SCAN+rVV10 single point of the closed cell, in VASP (48 atoms): 536 s on 32 vCPUs (Intel Xeon).", "r²SCAN+rVV10 single point of a slab, in VASP, 4 runs (48 to 96 atoms): 709 to 2,550 s each on 32 vCPUs (AMD EPYC, Intel Xeon).", "r²SCAN+rVV10 single point of a partly opened cut, in VASP (48 atoms): 365 s on 32 vCPUs (AMD EPYC).", "HSE06 single point of the closed cell, in VASP (48 atoms): 7,650 s on 32 vCPUs (AMD EPYC).", "HSE06 single point of a slab, in VASP (48 atoms): 7,380 s on 32 vCPUs (Intel Xeon).", "a search of faces in a wider cell on the learned potential PET-MAD, 6 runs (96 atoms): 2,002 to 9,733 s each on 16 vCPUs (AMD EPYC).", "r²SCAN phonons and stiffness of the unstrained crystal, in VASP (24 atoms): 2,700 s on 32 vCPUs (AMD EPYC)."]}